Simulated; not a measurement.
{"formula": "La2GeSi", "space_group": "Amm2", "property": "magnetic ground state among collinear orders", "method": {"name": "r²SCAN", "program": "dft", "known_error": "On metals with no moment on V to Ni or in an f shell in our tests, it told rightly whether a magnet has a net moment or is an antiferromagnet in 4 of 7, gave moments to 7 of 18 that have no magnetic order, and made weak magnets' moments several times too large. Its competing phases and elements may have used any of our builds. Put on one zero, their energies agreed within 0.13 meV per atom in nine of ten, but about one magnetic run in fifty ended in another state."}, "notes": ["The moments are spins alone, and a site's is that within a sphere whose radius is about 0.4 of its atom's shortest bond.", "A label such as La1 counts that element's sites, in the structure's order."], "caution": "Some of these results are doubtful; see the notes after them.", "structure": {"cell": {"a": 4.063, "b": 4.579, "c": 11.381}, "sites": [["La", "2a", 0, 0, 0], ["La", "2b", 0.5, 0, 0.283], ["Ge", "2a", 0, 0, 0.7113], ["Si", "2b", 0.5, 0, 0.5701]], "relaxed_in": "r²SCAN", "starting_structure": "a guess, made by putting other elements into another crystal's structure, and relaxing or resizing it with learned potentials"}, "values": {"magnetic_order": "antiferromagnetic", "kind_of_order_is_decided_in_this_method": true, "net_moment_μB_per_formula_unit": 0.0, "site_moments_μB": {"La1": [0.15, -0.15], "La2": [0.15, -0.15]}, "list_of_orders": [{"order": "weak moments", "energy_meV_per_magnetic_atom": -15.6}, {"order": "parallel spins (0.1 μB on La)", "energy_meV_per_magnetic_atom": 0}, {"order": "no moments", "energy_meV_per_magnetic_atom": 11.9}]}, "ground_state": {"method": "r²SCAN", "program": "dft", "energy_above_hull_meV_per_atom": 25}, "notes_on_the_results": {"notes": ["By their coarse meshes of k-points, the list's energies can be several meV off.", "Spins are opposed in all of the La1–La2 pairs at 3.81 Å and in none at 3.93 Å. The spins form alternating (012) layers, 1.8 Å apart. Only some starts reach its moments, and DFT often gives such a metal moments that the real one lacks, so this one's may not be real.", "This is the lowest state found from seven collinear starts. The list's distances and energies, per La, are from rougher runs with fewer k-points, on the structure relaxed from parallel spins. With the full k-points, and relaxed only where that promised a gain, this state lies 12.2 meV per La below parallel spins. Relaxing this order promised next to no gain, so its structure is the one to which the parallel start relaxed."]}}